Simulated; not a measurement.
{"material": "Cmcm LaRh(010) on R-3c Al₂O₃(0001)", "family": "metals on semiconductors and insulators", "design": {"substrate": "Al2O3", "film": "LaRh", "fit": 1}, "method": "One abrupt interface between two stoichiometric slabs in vacuum, at 0 K, with the film strained to the substrate. Indices are on the axes of each space group's standard setting. Each crystal was relaxed beforehand in r²SCAN+rVV10 in VASP. The learned potential PET-MAD ranked its faces and endings, and with D3 chose the arrangement, and but for magnetic metals and some other magnets set the film's thinning and inner displacements and each slab's far face, which DFT holds as they are. r²SCAN+rVV10 in our DFT code (PAW, 480 eV, dipole correction) relaxed up to 6 Å on each side of the interface, and the same atoms of each slab alone, for up to three pairs of endings. The values are those of the pair with the highest work of separation less the cost of its two cuts, which is the potential's less what the bare slabs gain in DFT. Band edges are those of the unstrained bulk crystals in HSE06, plus any spin–orbit shift from r²SCAN in VASP, lined up by the atoms' potentials in each slab's middle, and followed to the interface along any field there.", "check_against_measurements": {"summary": "The barriers were compared with published measurements on 249 pairs, whatever face was measured and with a pair's two barriers related by its measured gap, and were 0.45 eV off for electrons and 0.53 for holes (root mean square), with the largest misses on wide gaps. Their differences between two substrates under one metal beat predicting none, though for electrons only narrowly without the gaps of over 5 eV, but those between two metals on one substrate didn't: they were 0.44 eV off against 0.38, though 70% of those measured at 0.2 eV or more had the right sign. The works were compared with those of 62 pairs, mostly from liquid drops on ceramics or glass and then raised by 28% (the median by which the solid metals' calculated surface energies exceed their liquids' measured surface tensions), and were 0.76 J/m² too high on average, most of all on nitrides, SiC and diamond, and their differences were worse than predicting none (1.04 against 0.54 J/m²). The dipole is unchecked. Where two metals' barriers were calculated to differ by 0.65 eV or more, the measured difference was typically a third of that, so a ranking of metals is the calculation's, and may not hold in real contacts. The 25 electron barriers that were calculated at 0.6 eV or less, with 1.5 eV or more for holes, were 0.5 eV too low on average. About a fifth of the library was added after this comparison: most of its magnets, ordered alloys and semimetals, every crystal of over 24 atoms, and those with Pr, Nd or a noble gas. Eleven electron barriers with those metals, seven of them Cr's, were then 0.77 eV off, or 0.43 without Cr on BN, which was 2.2 eV too low. Three more were stopped unfinished.", "properties": {"electron barrier": {"bar": "missed, with an error in a change of substrate of 0.63 eV, against a bar of 0.40 and 1.31 for predicting no change", "least_change_taken_as_resolved": "0.65 eV"}, "hole barrier": {"bar": "missed, with an error in a change of substrate of 0.80 eV, against a bar of 0.40 and 1.71 for predicting no change", "least_change_taken_as_resolved": "0.8 eV"}}, "failed": {"a barrier's change between two metals on one substrate": "an error of 0.44 eV, against a bar of 0.40 and 0.38 for predicting no change", "work of separation": "an error in a change of 1.04 J/m², against a bar of 0.45 and 0.54 for predicting no change"}}, "known_limit": "Against measurements of liquid metals on crystals with a gap, this method's works of separation did worse than predicting no change. They are those of ideal, clean faces, and can be many times the measured ones, above all on diamond, SiC and nitrides. Our DFT code often warns that a k-mesh, which is shifted off Γ, lacks the crystal's symmetry. For 107 bulk crystals with that warning, the HSE06 gaps were within 0.1 eV of VASP's. Its effect on the slabs is untested.", "warnings": ["Nothing tests how far the two crystals would react in time, or whether this interface could be grown. Other faces, endings or oxygen contents can give very different values."], "caution": "Some of these results are doubtful; see the notes after them.", "substrate": {"formula": "Al2O3", "space_group": "R-3c", "lattice_lengths_A": [4.749, 4.749, 12.952], "face": "(0001)", "cells_in_the_ending": 1, "outer_planes_before_relaxing": "Al, O₃ at 0.8 Å, Al at 1.7 Å, Al at 2.2 Å", "on_the_relaxed_bare_face": "each element's outermost atom lies at a depth of 0.0 Å for Al and 0.2 Å for O", "hse06_gap_eV": 8.2, "r2scan_rvv10_gap_without_spin_orbit_coupling_eV": 7.18, "spin_orbit_coupling_included": false, "bare_ionisation_energy_eV": 7.6, "bare_electron_affinity_eV": -0.6}, "film": {"formula": "LaRh", "space_group": "Cmcm", "lattice_lengths_A": [3.966, 11.513, 4.098], "face": "(010)", "cells_in_the_ending": 1, "outer_planes_before_relaxing": "La, Rh at 0.6 Å, Rh at 2.6 Å", "on_the_relaxed_bare_face": "each element's outermost atom lies at a depth of 0.0 Å for La and 0.6 Å for Rh", "note": "The lattice lengths are the unstrained crystal's, and the bare levels the strained film's.", "bare_work_function_eV": 2.89}, "fit": "6 cells of LaRh(010) on 5 of Al₂O₃(0001), with [001] along [10-10], in 97.7 Å² and 248 atoms; the film is strained by +0.4% and −0.2% in the plane and +0.0% along its normal", "values": {"electron_barrier_eV": 3.53, "hole_barrier_eV": 4.67, "work_of_separation_J_per_m2": 2.23, "shortest_distance_across_A": 2.47, "interface_dipole_eV": -0.04}, "standard_errors": {}, "definitions": {"electron_barrier_eV": "The substrate's conduction edge less the Fermi level.", "hole_barrier_eV": "The Fermi level less the substrate's valence edge.", "work_of_separation_J_per_m2": "The energy to part the interface into two relaxed slabs, with the film still strained.", "shortest_distance_across_A": "The shortest distance between an atom of the substrate and one of the film.", "interface_dipole_eV": "How far joining raises the film's levels against the substrate's, from where a common vacuum level puts them."}, "search": ["the learned potential PET-MAD, with D3's dispersion, relaxed 32 placings, and has a work of separation of 2.37 J/m² for this one", "Al₂O₃ ends, before relaxing and in one cell of its face, in Al, O₃ at 0.8 Å, Al at 1.7 Å, Al at 2.2 Å", "LaRh ends, before relaxing and in one cell of its face, in La, Rh at 0.6 Å, Rh at 2.6 Å"], "other_endings": [], "bonding": "shortest distance across 2.47 Å (Rh–Al, the film's atom first); contacts within 1.17 times their covalent radii and 0.7 Å of both atoms' shortest: Rh–Al 4.1 per nm² at 2.47–2.55 Å, La–O 14.3 per nm² at 2.51–3.09 Å, La–Al 6.1 per nm² at 3.04–3.16 Å", "structure": {"cell_A": [[0.0, 8.226, 0.0], [-11.873, -4.113, 0.0], [0.0, 0.0, 40.32]], "symbols": "Al O O O Al Al O O O Al Al O O O Al Al O O O Al Al O O O Al Al O O O Al Al O O O Al Al O O O Al Al O O O Al Al O O O Al Al O O O Al Al O O O Al Al O O O Al Al O O O Al Al O O O Al Al O O O Al Al O O O Al Al O O O Al Al O O O Al Al O O O Al Al O O O Al Al O O O Al Al O O O Al Al O O O Al Al O O O Al Al O O O Al Al O O O Al Al O O O Al Al O O O Al Al O O O Al Al O O O Al Al O O O Al Al O O O Al Al O O O Al Al O O O Al Al O O O Al Al O O O Al Al O O O Al Al O O O Al Al O O O Al La Rh Rh La La Rh Rh La La Rh Rh La La Rh Rh La La Rh Rh La La Rh Rh La La Rh Rh La La Rh Rh La La Rh Rh La La Rh Rh La La Rh Rh La La Rh Rh La", "substrate_atoms": 200, "positions_from_the_learned_potential_A": [[-9.5, 2.74, 6.9], [-8.69, 1.27, 7.1], [-8.62, 4.17, 7.1], [-6.43, 2.78, 7.1], [-7.12, 1.37, 7.98], [-11.87, 4.11, 8.24], [-7.86, 0.09, 9.24], [-5.65, 1.37, 9.24], [-7.86, 2.65, 9.24], [-9.5, 2.74, 10.12], [-7.12, 1.37, 10.57], [-8.77, 4.0, 11.42], [-10.95, 2.74, 11.42], [-8.77, 1.48, 11.42], [-7.12, 4.11, 12.26], [-9.5, 2.74, 12.74], [-7.85, 2.85, 13.58], [-10.42, 4.11, 13.58], [-5.48, 1.26, 13.58], [-7.12, 1.37, 14.42], [-9.5, 0.0, 14.9], [-6.4, 2.63, 15.74], [-8.58, 1.37, 15.74], [-6.4, 0.11, 15.74], [-9.5, 2.74, 16.58], [-7.12, 1.37, 17.06], [-10.23, 1.48, 17.9], [-8.04, 2.74, 17.9], [-10.23, 4.0, 17.9], [-7.11, 4.12, 18.73], [-9.47, 2.75, 19.23], [-8.78, 1.25, 20.08], [-8.6, 4.13, 20.09], [-6.41, 2.83, 20.08], [-7.11, 1.36, 21.06], [-9.45, -0.02, 21.39], [-7.88, 0.06, 22.27], [-5.63, 1.28, 22.23], [-7.86, 2.7, 22.27], [-9.56, 2.76, 22.84], [-4.75, 2.74, 6.9], [-3.95, 1.27, 7.1], [-3.87, 4.17, 7.1], [-1.68, 2.78, 7.1], [-2.37, 1.37, 7.98], [-7.12, 4.11, 8.24], [-3.11, 0.09, 9.24], [-0.9, 1.37, 9.24], [-3.11, 2.65, 9.24], [-4.75, 2.74, 10.12], [-2.37, 1.37, 10.57], [-4.02, 4.0, 11.42], [-6.2, 2.74, 11.42], [-4.02, 1.48, 11.42], [-2.37, 4.11, 12.26], [-4.75, 2.74, 12.74], [-3.1, 2.85, 13.58], [-5.67, 4.11, 13.58], [-0.73, 1.26, 13.58], [-2.37, 1.37, 14.42], [-4.75, 0.0, 14.9], [-1.65, 2.63, 15.74], [-3.83, 1.37, 15.74], [-1.65, 0.11, 15.74], [-4.75, 2.74, 16.58], [-2.37, 1.37, 17.06], [-5.48, 1.48, 17.9], [-3.29, 2.74, 17.9], [-5.48, 4.0, 17.9], [-2.41, 4.15, 18.74], [-4.76, 2.73, 19.23], [-3.99, 1.26, 20.07], [-3.81, 4.1, 20.07], [-1.52, 2.78, 20.21], [-2.43, 1.34, 21.14], [-4.75, -0.01, 21.31], [-3.17, 0.06, 22.25], [-0.84, 1.3, 22.25], [-3.18, 2.68, 22.27], [-4.9, 2.76, 22.84], [-7.12, -1.37, 6.9], [-6.32, 5.38, 7.1], [-6.25, 0.06, 7.1], [-4.05, -1.33, 7.1], [-4.75, 5.48, 7.98], [-9.5, -0.0, 8.24], [-5.49, 4.2, 9.24], [-3.27, 5.48, 9.24], [-5.49, -1.46, 9.24], [-7.12, -1.37, 10.12], [-4.75, 5.48, 10.57], [-6.4, -0.11, 11.42], [-8.58, -1.37, 11.42], [-6.4, 5.6, 11.42], [-4.75, -0.0, 12.26], [-7.12, -1.37, 12.74], [-5.48, -1.26, 13.58], [-8.04, -0.0, 13.58], [-3.1, 5.37, 13.58], [-4.75, 5.48, 14.42], [-7.12, 4.11, 14.9], [-4.02, 6.74, 15.74], [-6.2, 5.48, 15.74], [-4.02, 4.22, 15.74], [-7.12, -1.37, 16.58], [-4.75, 5.48, 17.06], [-7.85, -2.63, 17.9], [-5.67, -1.37, 17.9], [-7.85, -0.11, 17.9], [-4.75, -0.0, 18.73], [-7.11, -1.37, 19.23], [-6.38, 5.37, 20.04], [-6.22, 0.02, 20.04], [-4.01, -1.28, 20.04], [-4.75, 5.5, 21.03], [-7.12, 4.11, 21.33], [-5.53, 4.24, 22.18], [-3.21, 5.47, 22.26], [-5.43, -1.43, 22.12], [-6.99, -1.38, 22.86], [-11.87, -1.37, 6.9], [-11.07, -2.84, 7.1], [-11.0, 0.06, 7.1], [-8.8, -1.33, 7.1], [-9.5, -2.74, 7.98], [-2.37, 4.11, 8.24], [-10.24, 4.2, 9.24], [-8.02, -2.74, 9.24], [-10.24, -1.46, 9.24], [-11.87, -1.37, 10.12], [-9.5, -2.74, 10.57], [-11.15, -0.11, 11.42], [-1.45, 2.74, 11.42], [-11.15, -2.63, 11.42], [-9.5, -0.0, 12.26], [-11.87, -1.37, 12.74], [-10.23, -1.26, 13.58], [-0.92, 4.11, 13.58], [-7.85, 5.37, 13.58], [-9.5, -2.74, 14.42], [-11.87, 4.11, 14.9], [-8.77, -1.48, 15.74], [-10.95, -2.74, 15.74], [-8.77, 4.22, 15.74], [-0.0, 2.74, 16.58], [-9.5, -2.74, 17.06], [-0.73, 1.48, 17.9], [-10.42, -1.37, 17.9], [-0.73, 4.0, 17.9], [-9.46, 0.0, 18.74], [-0.0, 2.74, 19.07], [-11.16, -2.72, 20.15], [-11.06, -0.08, 20.14], [-8.77, -1.27, 20.09], [-9.43, -2.73, 21.14], [-0.0, 8.2, 21.29], [-10.32, 4.22, 22.2], [-7.94, 5.44, 22.3], [-10.27, -1.41, 22.23], [-0.02, 2.73, 21.55], [-2.37, 6.86, 6.9], [-1.57, 5.38, 7.1], [-1.5, 0.06, 7.1], [-11.18, 2.78, 7.1], [-11.87, 1.37, 7.98], [-4.75, -0.0, 8.24], [-0.74, 4.2, 9.24], [-10.39, 1.37, 9.24], [-0.74, 6.76, 9.24], [-2.37, 6.85, 10.12], [-0.0, 5.48, 10.57], [-1.65, -0.11, 11.42], [-3.83, 6.85, 11.42], [-1.65, 5.6, 11.42], [-0.0, 8.23, 12.26], [-2.37, 6.85, 12.74], [-0.73, 6.97, 13.58], [-3.29, -0.0, 13.58], [-10.23, 1.26, 13.58], [-0.0, 5.48, 14.42], [-2.37, 4.11, 14.9], [-11.15, 2.63, 15.74], [-1.45, 5.48, 15.74], [-11.15, 0.11, 15.74], [-2.37, 6.85, 16.58], [-11.87, 1.37, 17.06], [-3.1, 5.6, 17.9], [-0.92, 6.85, 17.9], [-3.1, -0.11, 17.9], [-0.01, 8.19, 18.71], [-2.38, 6.86, 19.23], [-1.64, 5.36, 20.05], [-1.46, 0.01, 20.06], [-11.14, 2.86, 20.02], [-0.02, 5.51, 21.01], [-2.43, 4.11, 21.41], [-0.78, 4.18, 22.22], [-10.37, 1.31, 22.19], [-0.66, 6.79, 22.16], [-2.25, 6.87, 22.85], [-9.62, 2.88, 33.42], [-11.61, -3.3, 32.84], [-7.64, 2.88, 30.84], [-9.62, -3.29, 30.32], [-7.63, 2.83, 27.94], [-9.62, 4.79, 27.33], [-9.72, 2.78, 25.31], [-11.5, -3.2, 24.51], [-9.62, -1.23, 33.42], [-11.61, 0.82, 32.84], [-7.64, -1.24, 30.84], [-9.62, 0.82, 30.32], [-7.69, -1.21, 27.81], [-9.6, 0.93, 27.3], [-9.57, -1.24, 25.61], [-11.71, 0.82, 24.43], [-1.71, 6.99, 33.42], [-3.69, 0.82, 32.84], [-11.6, 2.88, 30.84], [-1.71, 0.82, 30.32], [-11.59, 2.86, 27.83], [-1.64, 0.66, 27.31], [-1.88, 6.99, 25.29], [-3.48, 0.84, 24.75], [-1.71, 2.88, 33.42], [-3.69, 4.93, 32.84], [-11.6, -1.24, 30.84], [-1.71, 4.93, 30.32], [-11.55, -1.2, 27.77], [-1.81, 5.18, 27.3], [-1.66, 2.95, 25.84], [-4.03, 5.16, 24.69], [-5.67, -1.23, 33.42], [-7.65, 0.82, 32.84], [-3.68, -1.24, 30.84], [-5.67, 0.82, 30.32], [-3.77, -1.21, 27.89], [-5.63, 0.78, 27.28], [-6.26, -1.27, 25.29], [-7.46, 1.09, 24.57], [-5.67, 2.88, 33.42], [-7.65, 4.93, 32.84], [-3.68, 2.88, 30.84], [-5.67, 4.93, 30.32], [-3.66, 2.89, 27.87], [-5.73, 4.91, 27.37], [-5.37, 2.87, 25.36], [-7.76, 4.67, 24.84]], "relaxed_positions_A": [[-9.5, 2.74, 6.9], [-8.69, 1.27, 7.1], [-8.62, 4.17, 7.1], [-6.43, 2.78, 7.1], [-7.12, 1.37, 7.98], [-11.87, 4.11, 8.24], [-7.86, 0.09, 9.24], [-5.65, 1.37, 9.24], [-7.86, 2.65, 9.24], [-9.5, 2.74, 10.12], [-7.12, 1.37, 10.57], [-8.77, 4.0, 11.42], [-10.95, 2.74, 11.42], [-8.77, 1.48, 11.42], [-7.12, 4.11, 12.26], [-9.5, 2.74, 12.74], [-7.85, 2.85, 13.58], [-10.42, 4.11, 13.58], [-5.48, 1.26, 13.58], [-7.12, 1.37, 14.42], [-9.5, 0.0, 14.9], [-6.4, 2.63, 15.74], [-8.58, 1.37, 15.74], [-6.4, 0.11, 15.74], [-9.5, 2.74, 16.58], [-7.12, 1.37, 17.06], [-10.23, 1.48, 17.9], [-8.04, 2.74, 17.9], [-10.23, 4.0, 17.9], [-7.12, 4.12, 18.75], [-9.47, 2.75, 19.24], [-8.78, 1.25, 20.08], [-8.6, 4.13, 20.09], [-6.41, 2.83, 20.08], [-7.11, 1.36, 21.06], [-9.44, -0.02, 21.4], [-7.87, 0.06, 22.26], [-5.63, 1.3, 22.22], [-7.87, 2.69, 22.27], [-9.57, 2.75, 22.87], [-4.75, 2.74, 6.9], [-3.95, 1.27, 7.1], [-3.87, 4.17, 7.1], [-1.68, 2.78, 7.1], [-2.37, 1.37, 7.98], [-7.12, 4.11, 8.24], [-3.11, 0.09, 9.24], [-0.9, 1.37, 9.24], [-3.11, 2.65, 9.24], [-4.75, 2.74, 10.12], [-2.37, 1.37, 10.57], [-4.02, 4.0, 11.42], [-6.2, 2.74, 11.42], [-4.02, 1.48, 11.42], [-2.37, 4.11, 12.26], [-4.75, 2.74, 12.74], [-3.1, 2.85, 13.58], [-5.67, 4.11, 13.58], [-0.73, 1.26, 13.58], [-2.37, 1.37, 14.42], [-4.75, 0.0, 14.9], [-1.65, 2.63, 15.74], [-3.83, 1.37, 15.74], [-1.65, 0.11, 15.74], [-4.75, 2.74, 16.58], [-2.37, 1.37, 17.06], [-5.48, 1.48, 17.9], [-3.29, 2.74, 17.9], [-5.48, 4.0, 17.9], [-2.4, 4.15, 18.75], [-4.76, 2.73, 19.24], [-3.99, 1.26, 20.07], [-3.81, 4.1, 20.07], [-1.53, 2.79, 20.2], [-2.43, 1.33, 21.14], [-4.75, -0.01, 21.34], [-3.16, 0.04, 22.26], [-0.84, 1.3, 22.24], [-3.18, 2.67, 22.26], [-4.89, 2.76, 22.87], [-7.12, -1.37, 6.9], [-6.32, 5.38, 7.1], [-6.25, 0.06, 7.1], [-4.05, -1.33, 7.1], [-4.75, 5.48, 7.98], [-9.5, -0.0, 8.24], [-5.49, 4.2, 9.24], [-3.27, 5.48, 9.24], [-5.49, -1.46, 9.24], [-7.12, -1.37, 10.12], [-4.75, 5.48, 10.57], [-6.4, -0.11, 11.42], [-8.58, -1.37, 11.42], [-6.4, 5.6, 11.42], [-4.75, 0.0, 12.26], [-7.12, -1.37, 12.74], [-5.48, -1.26, 13.58], [-8.04, 0.0, 13.58], [-3.1, 5.37, 13.58], [-4.75, 5.48, 14.42], [-7.12, 4.11, 14.9], [-4.02, 6.74, 15.74], [-6.2, 5.48, 15.74], [-4.02, 4.22, 15.74], [-7.12, -1.37, 16.58], [-4.75, 5.48, 17.06], [-7.85, -2.63, 17.9], [-5.67, -1.37, 17.9], [-7.85, -0.11, 17.9], [-4.75, -0.0, 18.74], [-7.11, -1.38, 19.24], [-6.38, 5.36, 20.05], [-6.22, 0.02, 20.05], [-4.01, -1.28, 20.04], [-4.75, 5.5, 21.04], [-7.12, 4.11, 21.35], [-5.52, 4.24, 22.19], [-3.21, 5.48, 22.26], [-5.44, -1.44, 22.13], [-7.0, -1.38, 22.89], [-11.87, -1.37, 6.9], [-11.07, -2.84, 7.1], [-11.0, 0.06, 7.1], [-8.8, -1.33, 7.1], [-9.5, -2.74, 7.98], [-2.37, 4.11, 8.24], [-10.24, 4.2, 9.24], [-8.02, -2.74, 9.24], [-10.24, -1.46, 9.24], [-11.87, -1.37, 10.12], [-9.5, -2.74, 10.57], [-11.15, -0.11, 11.42], [-1.45, 2.74, 11.42], [-11.15, -2.63, 11.42], [-9.5, 0.0, 12.26], [-11.87, -1.37, 12.74], [-10.23, -1.26, 13.58], [-0.92, 4.11, 13.58], [-7.85, 5.37, 13.58], [-9.5, -2.74, 14.42], [-11.87, 4.11, 14.9], [-8.77, -1.48, 15.74], [-10.95, -2.74, 15.74], [-8.77, 4.22, 15.74], [0.0, 2.74, 16.58], [-9.5, -2.74, 17.06], [-0.73, 1.48, 17.9], [-10.42, -1.37, 17.9], [-0.73, 4.0, 17.9], [-9.46, -0.0, 18.76], [-0.0, 2.74, 19.07], [-11.16, -2.73, 20.14], [-11.05, -0.08, 20.13], [-8.77, -1.27, 20.09], [-9.43, -2.74, 21.15], [-0.01, 8.19, 21.3], [-10.32, 4.21, 22.2], [-7.95, 5.43, 22.3], [-10.27, -1.42, 22.22], [-0.02, 2.72, 21.57], [-2.37, 6.86, 6.9], [-1.57, 5.38, 7.1], [-1.5, 0.06, 7.1], [-11.18, 2.78, 7.1], [-11.87, 1.37, 7.98], [-4.75, -0.0, 8.24], [-0.74, 4.2, 9.24], [-10.39, 1.37, 9.24], [-0.74, 6.76, 9.24], [-2.37, 6.85, 10.12], [-0.0, 5.48, 10.57], [-1.65, -0.11, 11.42], [-3.83, 6.85, 11.42], [-1.65, 5.6, 11.42], [0.0, 8.23, 12.26], [-2.37, 6.85, 12.74], [-0.73, 6.97, 13.58], [-3.29, 0.0, 13.58], [-10.23, 1.26, 13.58], [0.0, 5.48, 14.42], [-2.37, 4.11, 14.9], [-11.15, 2.63, 15.74], [-1.45, 5.48, 15.74], [-11.15, 0.11, 15.74], [-2.37, 6.85, 16.58], [-11.87, 1.37, 17.06], [-3.1, 5.6, 17.9], [-0.92, 6.85, 17.9], [-3.1, -0.11, 17.9], [-0.01, 8.19, 18.72], [-2.38, 6.86, 19.24], [-1.64, 5.36, 20.05], [-1.46, 0.01, 20.06], [-11.14, 2.86, 20.02], [-0.02, 5.51, 21.01], [-2.44, 4.11, 21.43], [-0.79, 4.18, 22.21], [-10.38, 1.32, 22.19], [-0.66, 6.78, 22.16], [-2.24, 6.87, 22.88], [-9.67, 2.9, 33.6], [-11.66, -3.27, 33.03], [-7.69, 2.9, 31.02], [-9.67, -3.27, 30.5], [-7.68, 2.83, 28.04], [-9.66, 4.85, 27.38], [-9.7, 2.79, 25.34], [-11.43, -3.13, 24.51], [-9.67, -1.21, 33.6], [-11.66, 0.84, 33.03], [-7.69, -1.21, 31.02], [-9.67, 0.85, 30.5], [-7.72, -1.19, 27.9], [-9.65, 0.89, 27.3], [-9.49, -1.25, 25.55], [-11.73, 0.8, 24.43], [-1.76, 7.02, 33.6], [-3.74, 0.84, 33.03], [-11.65, 2.9, 31.02], [-1.76, 0.85, 30.5], [-11.66, 2.89, 27.88], [-1.66, 0.81, 27.32], [-1.88, 6.99, 25.33], [-3.36, 0.92, 24.74], [-1.76, 2.9, 33.6], [-3.74, 4.96, 33.03], [-11.65, -1.21, 31.02], [-1.76, 4.96, 30.5], [-11.62, -1.18, 27.82], [-1.84, 5.12, 27.35], [-1.71, 3.04, 25.64], [-4.18, 5.27, 24.65], [-5.71, -1.21, 33.6], [-7.7, 0.84, 33.03], [-3.73, -1.21, 31.02], [-5.71, 0.85, 30.5], [-3.77, -1.17, 27.95], [-5.62, 0.83, 27.28], [-6.28, -1.2, 25.32], [-7.42, 1.13, 24.57], [-5.71, 2.9, 33.6], [-7.7, 4.96, 33.03], [-3.73, 2.9, 31.02], [-5.71, 4.96, 30.5], [-3.68, 2.94, 27.94], [-5.79, 4.93, 27.39], [-5.36, 2.91, 25.37], [-7.77, 4.66, 24.9]], "largest_force_eV_per_A": 0.075}, "notes_on_the_results": {"warnings": ["The joined cell has rearranged, moving an atom of Al in Al₂O₃ by 1.5 Å, and another search could end elsewhere."]}, "run_times": ["structure search with the learned potential PET-MAD and D3 (248 atoms): 624 s on 16 vCPUs (AMD EPYC).", "r²SCAN+rVV10 potentials and edges of a bulk crystal in our DFT code (10 atoms): 8 s on 16 vCPUs (AMD EPYC).", "HSE06 band edges of a bulk crystal in our DFT code (10 atoms): 20 s on 16 vCPUs (Intel Xeon).", "r²SCAN+rVV10 relaxation of a slab in our DFT code, 3 runs (48 to 248 atoms): 55 to 542 s each on 16 vCPUs (AMD EPYC).", "r²SCAN+rVV10 single point of a slab in our DFT code (248 atoms): 212 s on 60 vCPUs (Intel Xeon).", "r²SCAN+rVV10 single point of a slab in our DFT code, 2 runs (48 to 200 atoms): 69 to 170 s each on 16 vCPUs (AMD EPYC)."]}